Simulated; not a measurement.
{"formula": "Lu3RuO7", "space_group": "Amm2", "property": "orbital make-up of the electronic states", "method": {"name": "r²SCAN, with Löwdin's projections of the states", "program": "our DFT code", "known_error": "In our tests on 61 crystals, our DFT code and VASP agreed within 0.05 eV on a centre and 1 point on a share nine times in ten, but another choice of orbitals often changes a share by 10 to 60% of itself, and typically moves a centre by 0.1 eV, or by 0.3 for an early metal's d and 0.7 for a metal's p."}, "notes": ["Our DFT code projects the states on free atoms' orbitals, made orthogonal by Löwdin's method, and our own script averages over energy, so counts and shares are approximate.", "A shell's centre is the mean energy of the middle 80% of its filled states, over all its element's atoms, and its marks are the means around their 10% and 90% points. Its count includes its share of the bonds, so a formally empty shell has one too.", "What a shell has below the lowest energy that is counted, as in the 2s bands of N, O and F, is left out, so its count can be short.", "Energies are from the valence-band top, and states are counted down to −12 eV. A shell may have gaps between its marks, so its centre is a mean and needn't be a level. Weight in a distant band can pull a mark far out, and the centre too.", "The shares of the highest filled and the lowest empty state are means over any states that are degenerate with them. Those within 0.3 eV can differ, since a flatter band nearby can outweigh that state.", "The rest of the states lies in shells that aren't named, such as most elements' outer s, or in no orbital, as between the atoms. Most metals' empty p shells aren't projected on, so their neighbours' counts and shares take in part of that weight.", "The d shell of Lu is wide enough to take in part of the neighbours' states, so its weight in the filled states can be too high.", "r²SCAN puts Lu's filled 4f levels too high, so their centre is too shallow, and their share of the highest filled states can be too high.", "These states are calculated without spin–orbit coupling, which would split Lu 4f.", "The remaining notes are on the crystal's structure and ground state.", "r²SCAN can choose the wrong magnetic order, or give one to a crystal that really has none."], "caution": "The crystal's structure or ground state is in some doubt; see the notes after the results.", "values": {"filled_shells": {"Lu 5d": {"electrons_per_atom": 1.2, "centre_eV": -3.03, "lower_mark_eV": -5.3, "upper_mark_eV": -1.2}, "Lu 4f": {"electrons_per_atom": 14.0, "centre_eV": -2.22, "lower_mark_eV": -2.7, "upper_mark_eV": -1.6}, "Ru 4d": {"electrons_per_atom": 5.5, "centre_eV": -4.25, "lower_mark_eV": -6.6, "upper_mark_eV": -0.3}, "O 2p": {"electrons_per_atom": 4.9, "centre_eV": -2.68, "lower_mark_eV": -5.4, "upper_mark_eV": -0.8}}, "shares_within_0.3_eV_of_the_valence_band_top_percent": {"O 2p": 58, "Ru 4d": 31, "Lu 4f": 4, "Lu 5d": 3, "the rest": 3}, "shares_within_0.3_eV_of_the_conduction_band_bottom_percent": {"Ru 4d": 64, "O 2p": 29, "Lu 5d": 4, "Lu 4f": 1, "the rest": 3}, "shares_of_the_highest_filled_state_percent": {"O 2p": 57, "Ru 4d": 34, "Lu 5d": 3, "Lu 4f": 3, "the rest": 2}, "shares_of_the_lowest_empty_state_percent": {"Ru 4d": 64, "O 2p": 29, "Lu 5d": 3, "the rest": 3}}, "structure": {"cell": {"a": 7.199, "b": 10.224, "c": 7.316}, "sites": [["Lu", "4c", 0.2469, 0, 0], ["Lu", "4d", 0, 0.2225, 0.3291], ["Lu", "4e", 0.5, 0.2314, 0.752], ["Ru", "4c", 0.2514, 0, 0.5438], ["O", "2a", 0, 0, 0.4568], ["O", "2b", 0.5, 0, 0.6416], ["O", "4d", 0, 0.1356, 0.0605], ["O", "4e", 0.5, 0.1334, 0.0199], ["O", "8f", 0.2132, 0.1288, 0.7417], ["O", "8f", 0.2904, 0.1333, 0.3675]], "relaxed_in": "r²SCAN", "starting_structure": "a guess, made by putting other elements into another crystal's structure, and relaxing or resizing it with learned potentials"}, "ground_state": {"method": "r²SCAN", "program": "our DFT code", "energy_above_hull_meV_per_atom": 0, "magnetic_order": "antiferromagnetic"}, "notes_on_the_results": {"notes": ["The remaining notes are on the crystal's structure and ground state.", "The crystal's relaxation began in space group Cmcm with 22 atoms in the primitive cell, and didn't keep that symmetry.", "The pattern of the opposed spins is in doubt, since the order that was lowest in rougher runs seems to lack a change of structure by which the ground state gained.", "Without a U, the gap in r²SCAN of a compound with moments on an open d shell can be several times too narrow.", "The ground state leaves out spin–orbit coupling, which is strong on Ru, and can change or remove the moments, and with them the order and any gap."]}, "run_times": {"this_property": ["Our DFT code, r²SCAN single point with density of states (44 atoms, 45 k-points, 360-point k-mesh for the density of states, spin-polarised): 13 min on 16 vCPUs (AMD EPYC)."]}}